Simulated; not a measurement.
{"reaction": "MoOCl4 + H2S → Mo(OH)(SH)Cl4", "what": "Addition in the gas: the H–SH bond of H2S adds across Mo=O, with SH going to Mo.", "about": "One reaction of two uncharged molecules in the gas. The first is a precursor for atomic layer or chemical vapour deposition, a fragment of one or the product of its earlier exchanges, and the other a co-reactant, etchant, by-product or radical that it may meet. Such reactions run where doses overlap, and are only analogues of those on a surface. The reaction was listed by rule, so the same pair may react faster in another way, and its molecules may never have been made. Each is taken as a monomer, though some, such as BH3 and many of Al's, dimerise. Formulas show which atoms are joined, and no multiple bonds.", "method": {"program": "PySCF 2.15.1, in Gaussian basis sets with density fitting. Elements beyond Kr have scalar-relativistic core potentials, and lighter ones no relativity.", "search": "The learned potential OrbMol-v2 searched each molecule's shapes, conformers and spins. It sought the path from random guesses with the bonds half made, and by drawing the free molecules together, and followed each saddle down on both sides. Isomers of one complex are taken to interconvert freely.", "structures": "The lowest few forms of each molecule and the lowest path's saddles were relaxed in ωB97X-D3(BJ), in def2-TZVP with def2-SVP on C and H. So were that path's intermediates, and the reactants' complex and the deepest one where the potential binds them by over 34 kJ/mol, in one whole spin. That functional also gave the harmonic vibrations (by finite differences), the dipoles, the Mayer bond orders and the Hirshfeld charges, whose free atoms are spherical, spin-restricted Hartree–Fock ones.", "energies": "Single points on those structures in def2-TZVPD, with no counterpoise correction. ωB97M-V is the main method, and each molecule has the spin that is lowest in it. Open shells are unrestricted, and so is a singlet saddle, pair's complex or molecule with a partly filled d shell, where ωB97X-D3(BJ) finds that lower. Those states were tested for stability only in that functional, from which the others start. The d⁰ molecules of Cr, Ru and Os were tested too, unless a doubt says otherwise, but are taken as open shells only where all four functionals prefer that by 8 kJ/mol or more, since exact exchange favours it. Other singlet molecules are restricted and untested. r²SCAN has no exact exchange, and usually puts barriers too low. Spin–orbit coupling is left out, but for the levels of free O, OH and halogen atoms, which are from separate first-order PBE0 runs in our DFT code.", "CCSD(T)": "On restricted Hartree–Fock orbitals with a frozen core, in def2-TZVPP, plus MP2's change on going to def2-QZVPP. It isn't extrapolated to a complete basis. Transition metals' outer s and p shells, and the d shells of Ga to Br and In to I, are correlated in these valence bases with no counterpoise correction, which overbinds their saddles and complexes (by up to 26 kJ/mol, or 39%, in a few tests in MP2).", "thermal_terms": "Ideal gases at 1 bar, of rigid rotors with unscaled harmonic vibrations, each in one conformer. The entropy of modes under about 100 cm⁻¹ is damped by Grimme's formula. All the methods share these terms.", "rates": "Transition-state theory from the free reactants over each saddle, with Eckart's tunnelling. That is in series with their meeting, as hard spheres 5 Å across, and with the products' parting, by detailed balance with such a meeting (or for a single product, with its falling apart at kT/h). They're forward rates, in the limit of high pressure, with any complex in a steady state. An error of 10 kJ/mol changes one eightfold at 300 °C. The shared entropies' error can be tenfold too, and isn't in the spread."}, "known_errors": ["Against measurements on small molecules, ωB97M-V missed three of our five marks. Its reaction enthalpies are off by 7 kJ/mol on average (8%) in 27 cases with no transition metal, which passed, and by 20 (24%) in 14 with one, which missed. Its 16 rates of abstraction are off threefold on average, which passed. Its 12 other rates are off twentyfold, and their changes between like cases by 106%, which missed. The worst are its only two of transition metals: Ti(NMe2)4 with NH3 is ten million times too slow, for no known reason, and Fe(CO)4 with H2, which changes spin, 20,000 times too fast. Its 20 activation energies are off by 7 kJ/mol (42%), which missed. In that order CCSD(T), which lacks that Ti case, is off by 6%, 16%, elevenfold, eightfold and 21%. Four more cases have no calculated rate. Nearly all the rates are of silanes and germanes, and none is of Mo, W, Ru, Rh or Ir, nor of an exchange between centres, a silylation, an addition to an oxo or a transfer of O.", "In 47 random cases with a rate, most of them small, a separate search from other random starts gave one over ten times higher in 1 (2%), by 300,000 times, and over ten times lower in 2.", "DFT refines only the potential's lowest saddle for a stage, unless that fails. "], "molecules": {"MoOCl4": {"spin": "singlet", "charges_e": ["Mo +0.82"], "dipole_D": 0.01, "symmetry_number": 4}, "H2S": {"spin": "singlet", "reacting_bonds": ["H–S 1.34 Å, order 0.99"], "dipole_D": 1.16, "symmetry_number": 2}, "Mo(OH)(SH)Cl4": {"spin": "singlet", "reacting_bonds": ["Mo–S 2.34 Å, order 1.30", "H–O 0.97 Å, order 0.91"], "charges_e": ["Mo +0.72"], "dipole_D": 0.45, "symmetry_number": 1}}, "the_parted_bond_in_the_product": "H–S 4.46 Å, order 0.00", "reaction_enthalpy_at_298_K_kJ_mol": {"ωB97M-V": 90.5, "PW6B95-D3(BJ)": 68.3, "PBE0-D3(BJ)": 66.6, "r²SCAN-D4": 64.5, "CCSD(T)": 85.0, "range": "26.0 kJ/mol, 35% of their mean size", "signs": "agree"}, "of_which_zero_point_kJ_mol": 15.0, "reaction_entropy_at_298_K_J_mol_K": -145.5, "ωB97M-V_reaction_free_energy_at_1_bar_kJ_mol": {"100 °C": 145.0, "200 °C": 159.6, "300 °C": 174.0, "400 °C": 188.1}, "paths": [{"whole_spin": "singlet", "tries": 192, "path": "The lowest found. A lower one may exist.", "stages": [{"saddle_between": "the reactants' complex and the product, by descents in DFT", "imaginary_mode_cm-1": "1052i", "enthalpy_over_the_free_reactants_at_298_K_kJ_mol": {"ωB97M-V": 138.4, "PW6B95-D3(BJ)": 118.0, "PBE0-D3(BJ)": 109.5, "r²SCAN-D4": 102.3, "CCSD(T)": 131.6, "range": "36.1 kJ/mol, 30% of their mean size", "signs": "agree"}, "of_which_zero_point_kJ_mol": 1.7, "entropy_at_298_K_J_mol_K": -148.6, "parting": ["H–S 1.76 Å, order 0.40"], "forming": ["Mo–S 2.58 Å, order 0.86", "H–O 1.12 Å, order 0.55"], "charge_on_the_first_reactants_atoms_e": -0.02, "structure_Å": "Mo 0.00 0.00 0.00; Cl 1.46 1.12 1.26; Cl 0.40 -2.05 0.90; Cl 1.31 -0.72 -1.73; Cl -0.50 1.76 -1.36; O -1.53 0.13 0.86; S -1.84 -1.11 -1.43; H -2.21 -0.39 0.14; H -1.68 -2.36 -0.98"}]}], "rates": {"°C": [100, 200, 300, 400], "log10_rate_constant_cm3_per_molecule_and_s": {"ωB97M-V": [-33.2, -29.1, -26.4, -24.4], "PW6B95-D3(BJ)": [-30.4, -26.9, -24.5, -22.8], "PBE0-D3(BJ)": [-29.2, -25.9, -23.7, -22.2], "r²SCAN-D4": [-28.2, -25.1, -23.1, -21.6], "CCSD(T)": [-32.3, -28.4, -25.7, -23.9], "range": [5.0, 4.0, 3.3, 2.8]}, "ωB97M-V_log10_chance_per_collision": [-23.9, -19.8, -17.1, -15.1], "ωB97M-V_limited_at_300_°C_by": "a saddle", "ωB97M-V_tunnelling_factor_at_the_highest_saddle": [2.2, 1.6, 1.4, 1.3]}, "doubts": ["A single product has to lose its energy in collisions, so at a reactor's low pressure the rate can be far lower, or the product may fall apart in another way."], "run_times": ["search over shapes, conformers and spins, with the learned potential OrbMol-v2, 3 runs (3 to 9 atoms): 6 to 33 s each on 4 vCPUs (AMD EPYC, Intel Xeon).", "ωB97X-D3(BJ) relaxations and vibrations, and single points in four functionals, in PySCF, 2 runs (6 to 9 atoms): 326 to 2,159 s each on 8 vCPUs (AMD EPYC).", "ωB97X-D3(BJ) relaxations and vibrations, and single points in four functionals, in PySCF (3 atoms): 7 s on 4 vCPUs (Intel Xeon).", "search for a reaction's path, with the learned potential OrbMol-v2, 2 runs (9 atoms): 128 to 180 s each on 16 vCPUs (Intel Xeon).", "ωB97X-D3(BJ) saddle search and vibrations, and single points in four functionals, in PySCF (9 atoms): 2,926 s on 8 vCPUs (AMD EPYC).", "CCSD(T) in a triple-zeta basis, and MP2 in that and a quadruple-zeta one, in PySCF, 2 runs (9 atoms): 1,793 to 2,162 s each on 16 vCPUs (AMD EPYC).", "CCSD(T) in a triple-zeta basis, and MP2 in that and a quadruple-zeta one, in PySCF (6 atoms): 504 s on 8 vCPUs (AMD EPYC).", "CCSD(T) in a triple-zeta basis, and MP2 in that and a quadruple-zeta one, in PySCF (3 atoms): 4 s on 4 vCPUs (AMD EPYC)."]}